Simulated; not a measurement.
{"formula": "Li6CdF12", "space_group": "R-3", "property": "band gap", "method": {"name": "HSE06, without phonons or spin–orbit coupling", "program": "The DFT code, with its own PAW data", "known_error": "We have no test on such magnets, and in our tests on 44 magnetic insulators of 3d metals HSE06 missed the measured gap by 0.7 eV on average."}, "notes": ["The remaining notes are on the crystal's structure and ground state.", "r²SCAN can give a metal moments that are too large, or that the real one lacks, and can choose the wrong order."], "caution": "The crystal's structure or ground state is in some doubt; see the notes after the results.", "values": {"band_gap_eV": 0.32, "gap_type": null, "least_direct_gap_eV": null, "sizes_of_the_largest_moments_within_atomic_spheres_μB": {"F": 0.5, "Cd": 0.17}}, "structure": {"cell": {"a": 9.315, "c": 8.032}, "sites": [["Li", "18f", 0.0616, 0.4902, 0.3193], ["Cd", "3a", 0, 0, 0], ["F", "18f", 0.0352, 0.229, 0.8967], ["F", "18f", 0.1099, 0.5333, 0.0507]], "relaxed_in": "r²SCAN", "starting_structure": "a guess, made by putting other elements into a known structure and scaling its cell"}, "ground_state": {"method": "r²SCAN", "program": "dft", "energy_above_hull_meV_per_atom": 141, "band_gap_eV": 0.0, "magnetic_order": "ferromagnetic", "kind_of_order_is_decided_in_this_method": false}, "notes_on_the_results": {"notes": ["By itself the majority spin has a gap of 8.63 eV, and the minority spin one of 0.32.", "The band edges were sought over the whole zone, but the least direct gap wasn't.", "HSE06's state is the lowest that the DFT code found in a search among other orbitals, spin states and valences, in the ground state's cell and magnetic order.", "It lies 3.1 meV per atom below the state that HSE06 reaches without a search, which has no gap.", "Its orbitals appear to be complex ones, which carry currents even without spin–orbit coupling, since the DFT code gave up the symmetry between k and −k for them.", "Exact exchange can favour those in a structure that is held symmetric, whereas a distortion might favour real orbitals, with another gap.", "The search can miss a lower state, and doesn't try orders of the charges or orbitals that need a larger cell.", "The gap is from a k-mesh of 100 points, and changes by under 1% on one of 294.", "The remaining notes are on the crystal's structure and ground state.", "The crystal's relaxation moved far from the starting structure.", "The magnetic order is undecided, since the lowest states are too close to rank with confidence.", "The crystal's carriers and moments are those of holes in its anions' p bands. A functional without exact exchange spreads such holes too far, and so can a hybrid on the same symmetric structure. A real crystal would probably trap them, on single anions or in bonds between two, and not be a magnetic metal."]}, "run_times": {"this_property": ["HSE06 single point (19 atoms, 100 k-points, spin-polarised): 63 s on 16 vCPUs (Intel Xeon).", "HSE06 search for a lower state of the electrons (19 atoms, 100 k-points, spin-polarised): 15 min on 16 vCPUs (Intel Xeon).", "HSE06 single point with a search for the band edges (19 atoms, 100 k-points, spin-polarised): 11 min on 16 vCPUs (Intel Xeon).", "HSE06 single point with a search for the band edges, on a denser k-mesh (19 atoms, 294 k-points, spin-polarised): 20 min on 16 vCPUs (Intel Xeon).", "Together these used 13 vCPU-hours."]}}